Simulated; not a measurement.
{"formula": "Cs4PoO4", "space_group": "P-1", "property": "band gap", "method": {"name": "HSE06, without phonons or spin–orbit coupling, but for the values that name the coupling", "program": "dft", "known_error": "In our tests on 150 semiconductors to which it gave 1 to 4 eV, HSE06 missed the measured gap by 0.3 eV on average, and was up to about 1 eV too narrow in ionic ones."}, "notes": ["The change that spin–orbit coupling makes to the gap is from HSE06 made self-consistent with it.", "In our tests on 16 gaps under 4 eV, HSE06 with the coupling was 0.2 eV narrower than measured on average, and it can be 1 eV narrower in an ionic crystal.", "Coordinates of k are in the reciprocal axes of the conventional cell.", "The remaining notes are on the crystal's structure and ground state.", "Nearly all the compounds of Po from which the hull is built are copies of like elements' compounds, so a missing competing phase is likelier than usual."], "structure": {"cell": {"a": 7.279, "b": 7.276, "c": 10.476, "alpha": 74.53, "beta": 71.29, "gamma": 63.75}, "sites": [["Cs", "2i", 0.0226, 0.2139, 0.0467], ["Cs", "2i", 0.0773, 0.2546, 0.666], ["Cs", "2i", 0.2526, 0.7242, 0.5532], ["Cs", "2i", 0.4769, 0.6703, 0.1283], ["Po", "2i", 0.3634, 0.184, 0.2789], ["O", "2i", 0.1705, 0.0166, 0.2968], ["O", "2i", 0.2027, 0.4187, 0.1518], ["O", "2i", 0.3194, 0.4049, 0.398], ["O", "2i", 0.352, 0.89, 0.8688]], "relaxed_in": "r²SCAN+rVV10", "starting_structure": "a guess, made by putting other elements into another crystal's structure, with its cell estimated from like compounds, by learned potentials and a fit to DFT's volumes"}, "values": {"band_gap_eV": 3.25, "gap_type": "indirect, but nearly direct", "valence_top_at": "zone-boundary point k = (0, 0.5, 0)", "conduction_bottom_at": "zone-boundary point k = (0.5, 0.5, 0)", "least_direct_gap_eV": 3.27, "least_direct_gap_at": "zone-boundary point k = (0.5, 0.5, 0)", "band_gap_with_spin_orbit_eV": 3.16, "least_direct_gap_with_spin_orbit_eV": 3.18}, "ground_state": {"method": "r²SCAN+rVV10", "program": "dft", "energy_above_hull_meV_per_atom": 0, "band_gap_eV": 2.52, "band_gap_with_spin_orbit_eV": 2.44, "magnetic_order": "none"}, "run_times": {"this_property": ["HSE06 single point with band energies (18 atoms, 24 k-points, bands at 4 k-points): 31 s on 32 vCPUs (Intel Xeon).", "HSE06 single point with band energies (18 atoms, 12 k-points, bands at 2 k-points): 32 s on 16 vCPUs (Intel Xeon).", "HSE06+SOC single point with band energies (18 atoms, 12 k-points, bands at 2 k-points): 16 min on 32 vCPUs (Intel Xeon).", "Together these used 9.2 vCPU-hours."]}}